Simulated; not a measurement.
{"formula": "BaAgB9O15", "space_group": "R3c", "property": "elastic stiffness", "method": {"name": "r²SCAN, from the stresses under strains of about 1% with the atoms relaxed, at 0 K", "program": "dft", "known_error": "In our tests of r²SCAN on semiconductors and insulators without moments, the bulk modulus was typically 6% from the measured one (167 crystals), and the shear modulus 4%, mostly too high (57)."}, "notes": ["The constants are the independent ones, in Voigt's notation, with x along a and y in the plane of a and b.", "The first three moduli are a polycrystal's, as Hill's means of Reuss's and Voigt's bounds, and they give the sound speeds and the Debye temperature. The hydrostatic bulk modulus is a single crystal's, in the limit of zero pressure. The minimum conductivity is Cahill's estimate of what vibrations alone would carry in the same solid fully disordered, at high temperature, and isn't the crystal's.", "An elastically stable crystal can still have unstable vibrations.", "The remaining notes are on the crystal's structure and ground state.", "r²SCAN puts Cu's and Ag's filled d levels too high, so such a compound's gap is typically 0.8 to 1.5 eV too narrow, and can close."], "caution": "Some of these results are doubtful; see the notes after them.", "structure": {"cell": {"a": 11.238, "c": 17.462}, "sites": [["Ag", "6a", 0, 0, 0.009], ["Ba", "6a", 0, 0, 0.2153], ["B", "18b", 0.0539, 0.4504, 0.0374], ["B", "18b", 0.1075, 0.3351, 0.7636], ["B", "18b", 0.1188, 0.3804, 0.1528], ["O", "18b", 0.0082, 0.2522, 0.1481], ["O", "18b", 0.0866, 0.4097, 0.3804], ["O", "18b", 0.094, 0.5353, 0.976], ["O", "18b", 0.1507, 0.4744, 0.0936], ["O", "18b", 0.2041, 0.4272, 0.2143]], "relaxed_in": "r²SCAN", "starting_structure": "a guess, made by putting other elements into another crystal's structure, and relaxing or resizing it with learned potentials"}, "values": {"bulk_modulus_GPa": 60.1, "shear_modulus_GPa": 18.7, "young_modulus_GPa": 50.8, "poisson_ratio": 0.36, "elastically_stable": true, "elastic_constants_GPa": {"C11": 76.8, "C12": 41.4, "C13": 52.4, "C33": 110, "C44": 30.1, "C14": 14.9}, "density_g_per_cm3": 3.04, "hydrostatic_bulk_modulus_GPa": 58.4, "bulk_modulus_bounds_GPa": [58.4, 61.8], "shear_modulus_bounds_GPa": [14.0, 23.4], "universal_anisotropy_index": 3.4, "bulk_over_shear_modulus": 3.21, "young_moduli_along_x_y_z_GPa": [31.7, 31.7, 63.5], "linear_compressibilities_along_x_y_z_per_TPa": [7.67, 7.67, 1.78], "longitudinal_sound_speed_km_per_s": 5.29, "transverse_sound_speed_km_per_s": 2.48, "mean_sound_speed_km_per_s": 2.79, "debye_temperature_K": 361, "minimum_lattice_thermal_conductivity_W_per_m_K": 1.1}, "ground_state": {"method": "r²SCAN", "program": "dft", "energy_above_hull_meV_per_atom": 0, "magnetic_order": "none"}, "notes_on_the_results": {"notes": ["The crystal is so anisotropic that its polycrystal's shear modulus, and what follows from that, is only a rough guide."]}, "run_times": {"this_property": ["r²SCAN relaxation in a fixed cell for the elastic constants, 5 runs (52 atoms, 32 k-points): from 23 s (2 steps) to 80 s (6 steps) on 16 vCPUs (AMD EPYC), summing to 5.1 min."]}}